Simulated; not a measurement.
{"material": "P4₂/mnm MoO₂(100) on P4₂/mnm MgTa₂O₆(101)", "family": "metals on semiconductors and insulators", "design": {"substrate": "MgTa2O6", "film": "MoO2 P4_2/mnm", "fit": 1}, "method": "One abrupt interface between two stoichiometric slabs in vacuum, at 0 K, with the film strained to the substrate. Indices are on the axes of each space group's standard setting. Each crystal was relaxed beforehand in r²SCAN+rVV10 in VASP. The learned potential PET-MAD ranked its faces and endings, and with D3 chose the arrangement, and but for magnetic metals and some other magnets set the film's thinning and inner displacements and each slab's far face, which DFT holds as they are. r²SCAN+rVV10 in our DFT code (PAW, 480 eV, dipole correction) relaxed up to 6 Å on each side of the interface, and the same atoms of each slab alone, for up to three pairs of endings. The values are those of the pair with the highest work of separation less the cost of its two cuts, which is the potential's less what the bare slabs gain in DFT. Band edges are those of the unstrained bulk crystals in HSE06, plus any spin–orbit shift from r²SCAN in VASP, lined up by the atoms' potentials in each slab's middle, and followed to the interface along any field there.", "check_against_measurements": {"summary": "The barriers were compared with published measurements on 249 pairs, whatever face was measured and with a pair's two barriers related by its measured gap, and were 0.45 eV off for electrons and 0.53 for holes (root mean square), with the largest misses on wide gaps. Their differences between two substrates under one metal beat predicting none, though for electrons only narrowly without the gaps of over 5 eV, but those between two metals on one substrate didn't: they were 0.44 eV off against 0.38, though 70% of those measured at 0.2 eV or more had the right sign. The works were compared with those of 62 pairs, mostly from liquid drops on ceramics or glass and then raised by 28% (the median by which the solid metals' calculated surface energies exceed their liquids' measured surface tensions), and were 0.76 J/m² too high on average, most of all on nitrides, SiC and diamond, and their differences were worse than predicting none (1.04 against 0.54 J/m²). The dipole is unchecked. Where two metals' barriers were calculated to differ by 0.65 eV or more, the measured difference was typically a third of that, so a ranking of metals is the calculation's, and may not hold in real contacts. The 25 electron barriers that were calculated at 0.6 eV or less, with 1.5 eV or more for holes, were 0.5 eV too low on average. About a fifth of the library was added after this comparison: most of its magnets, ordered alloys and semimetals, every crystal of over 24 atoms, and those with Pr, Nd or a noble gas. Eleven electron barriers with those metals, seven of them Cr's, were then 0.77 eV off, or 0.43 without Cr on BN, which was 2.2 eV too low. Three more were stopped unfinished.", "properties": {"electron barrier": {"bar": "missed, with an error in a change of substrate of 0.63 eV, against a bar of 0.40 and 1.31 for predicting no change", "least_change_taken_as_resolved": "0.65 eV"}, "hole barrier": {"bar": "missed, with an error in a change of substrate of 0.80 eV, against a bar of 0.40 and 1.71 for predicting no change", "least_change_taken_as_resolved": "0.8 eV"}}, "failed": {"a barrier's change between two metals on one substrate": "an error of 0.44 eV, against a bar of 0.40 and 0.38 for predicting no change", "work of separation": "an error in a change of 1.04 J/m², against a bar of 0.45 and 0.54 for predicting no change"}}, "known_limit": "Against measurements of liquid metals on crystals with a gap, this method's works of separation did worse than predicting no change. They are those of ideal, clean faces, and can be many times the measured ones, above all on diamond, SiC and nitrides.", "warnings": ["MoO₂ is taken to have no magnetic order, and so has no spin here, whether or not r²SCAN would give it a moment.", "Nothing tests how far the two crystals would react in time, or whether this interface could be grown. Other faces, endings or oxygen contents can give very different values."], "caution": "Some of these results are doubtful; see the notes after them.", "substrate": {"formula": "MgTa2O6", "space_group": "P4_2/mnm", "lattice_lengths_A": [4.706, 4.706, 9.176], "face": "(101)", "cells_in_the_ending": 1, "outer_planes_before_relaxing": "MgO₂, Ta₂O₄ at 1.5 Å, Ta₂O₄ at 2.9 Å (the cut goes through a plane of Mg₂O₄, and leaves it partly filled, with MgO₂)", "on_the_relaxed_bare_face": "each element's outermost atom lies at a depth of 0.0 Å for O, 0.4 Å for Mg and 1.5 Å for Ta", "hse06_gap_eV": 4.44, "r2scan_rvv10_gap_without_spin_orbit_coupling_eV": 3.41, "spin_orbit_coupling_included": true, "bare_ionisation_energy_eV": 7.89, "bare_electron_affinity_eV": 3.44}, "film": {"formula": "MoO2", "space_group": "P4_2/mnm", "lattice_lengths_A": [4.912, 4.912, 2.706], "face": "(100)", "cells_in_the_ending": 1, "outer_planes_before_relaxing": "O, Mo at 1.1 Å, O at 2.1 Å, O at 2.5 Å", "on_the_relaxed_bare_face": "each element's outermost atom lies at a depth of 0.0 Å for O and 1.3 Å for Mo", "note": "The lattice lengths are the unstrained crystal's, and the bare levels the strained film's.", "bare_work_function_eV": 6.34}, "fit": "4 cells of MoO₂(100) on 1 of MgTa₂O₆(101), with [010] along [010], in 48.5 Å² and 150 atoms; the film is strained by −4.2% and −4.7% in the plane and +4.9% along its normal", "values": {"electron_barrier_eV": 1.67, "hole_barrier_eV": 2.77, "work_of_separation_J_per_m2": 1.93, "shortest_distance_across_A": 1.89, "interface_dipole_eV": 1.22}, "standard_errors": {}, "definitions": {"electron_barrier_eV": "The substrate's conduction edge less the Fermi level.", "hole_barrier_eV": "The Fermi level less the substrate's valence edge.", "work_of_separation_J_per_m2": "The energy to part the interface into two relaxed slabs, with the film still strained.", "shortest_distance_across_A": "The shortest distance between an atom of the substrate and one of the film.", "interface_dipole_eV": "How far joining raises the film's levels against the substrate's, from where a common vacuum level puts them."}, "search": ["the learned potential PET-MAD, with D3's dispersion, relaxed 32 placings, and has a work of separation of 1.71 J/m² for this one", "MgTa₂O₆ ends, before relaxing and in one cell of its face, in MgO₂, Ta₂O₄ at 1.5 Å, Ta₂O₄ at 2.9 Å (the cut goes through a plane of Mg₂O₄, and leaves it partly filled, with MgO₂)", "MoO₂ ends, before relaxing and in one cell of its face, in O, Mo at 1.1 Å, O at 2.1 Å, O at 2.5 Å"], "other_endings": [], "bonding": "shortest distance across 1.89 Å (Mo–O, the film's atom first); contacts within 1.17 times their covalent radii and 0.7 Å of both atoms' shortest: Mo–O 4.1 per nm² at 1.89 Å, O–Ta 4.1 per nm² at 1.97–2.20 Å, O–Mg 4.1 per nm² at 1.97–2.00 Å", "structure": {"cell_A": [[4.706, 0.0, 0.0], [0.0, 10.312, 0.0], [0.0, 0.0, 48.0]], "symbols": "O Mg O O O Ta Ta O O O O Ta Ta O O O O Mg Mg O O O O Ta Ta O O O O Ta Ta O O O O Mg Mg O O O O Ta Ta O O O O Ta Ta O O O O Mg Mg O O O O Ta Ta O O O O Ta Ta O O O O Mg Mg O O O O Ta Ta O O O O Ta Ta O O O Mg O O Mo O O Mo O O Mo O O Mo O O Mo O O Mo O O Mo O O Mo O O Mo O O Mo O O Mo O O Mo O O Mo O O Mo O O Mo O O Mo O O Mo O O Mo O O Mo O O Mo O", "substrate_atoms": 90, "positions_from_the_learned_potential_A": [[4.17, 10.28, 6.85], [0.15, 1.8, 7.26], [1.29, 3.39, 7.03], [3.35, 2.4, 8.41], [3.88, 7.61, 8.19], [4.54, 9.39, 8.39], [2.14, 4.16, 8.47], [1.37, 5.85, 8.47], [1.13, 0.64, 8.59], [3.34, 10.02, 9.68], [3.77, 4.89, 9.39], [0.02, 6.63, 9.66], [2.4, 1.44, 9.81], [1.37, 3.18, 9.89], [1.0, 8.35, 9.75], [3.75, 2.05, 11.09], [3.34, 7.14, 11.03], [4.66, 3.93, 11.17], [2.32, 8.99, 11.17], [0.97, 5.75, 11.22], [1.41, 0.57, 11.3], [3.24, 4.54, 12.45], [3.81, 9.69, 12.46], [0.0, 1.16, 12.55], [2.35, 6.31, 12.55], [1.4, 8.03, 12.73], [0.95, 2.88, 12.73], [3.3, 1.85, 13.76], [3.76, 7.01, 13.76], [0.0, 8.73, 13.95], [2.35, 3.57, 13.95], [1.46, 5.35, 14.05], [0.9, 0.2, 14.05], [3.76, 4.16, 15.23], [3.3, 9.31, 15.23], [0.0, 6.02, 15.34], [2.35, 0.86, 15.34], [0.95, 7.88, 15.45], [1.4, 2.72, 15.45], [3.25, 6.68, 16.64], [3.81, 1.53, 16.64], [0.0, 3.3, 16.73], [2.35, 8.46, 16.73], [1.4, 10.18, 16.92], [0.95, 5.02, 16.92], [3.3, 4.0, 17.95], [3.76, 9.16, 17.95], [0.0, 0.57, 18.14], [2.35, 5.72, 18.14], [1.46, 7.5, 18.23], [0.9, 2.34, 18.23], [3.76, 6.3, 19.41], [3.3, 1.15, 19.41], [0.0, 8.16, 19.53], [2.35, 3.01, 19.53], [0.95, 10.03, 19.64], [1.4, 4.87, 19.64], [3.25, 8.83, 20.82], [3.81, 3.67, 20.82], [0.0, 5.45, 20.92], [2.35, 0.3, 20.92], [1.4, 2.01, 21.11], [0.95, 7.17, 21.11], [3.3, 6.15, 22.14], [3.76, 0.99, 22.14], [4.71, 2.72, 22.31], [2.35, 7.87, 22.29], [1.46, 9.63, 22.43], [0.9, 4.49, 22.41], [3.77, 8.44, 23.57], [3.31, 3.3, 23.58], [4.7, 0.01, 23.71], [2.39, 5.14, 23.71], [0.95, 1.84, 23.82], [1.38, 6.99, 23.82], [3.3, 0.64, 25.09], [3.6, 5.94, 25.29], [0.03, 7.66, 25.07], [2.4, 2.31, 25.08], [1.36, 4.17, 25.17], [0.96, 9.33, 25.31], [3.32, 8.46, 26.25], [3.62, 3.29, 26.22], [0.11, 4.7, 26.41], [2.23, 10.04, 26.69], [1.48, 1.49, 26.6], [0.86, 6.63, 26.6], [1.08, 4.12, 27.98], [2.69, 6.82, 27.14], [1.08, 9.23, 28.02], [4.68, 2.49, 41.15], [4.38, 1.2, 39.79], [3.14, 2.49, 38.99], [0.88, 1.2, 38.39], [2.01, 2.48, 37.27], [3.15, 1.19, 36.27], [0.79, 2.48, 35.81], [4.39, 1.2, 34.73], [3.24, 2.49, 33.69], [0.92, 1.2, 33.15], [2.04, 2.59, 32.17], [3.14, 1.18, 31.2], [0.83, 2.53, 30.46], [4.25, 1.2, 29.74], [3.43, 2.65, 28.8], [4.68, 5.06, 41.15], [4.38, 3.78, 39.79], [3.14, 5.06, 38.99], [0.88, 3.77, 38.39], [2.01, 5.06, 37.27], [3.15, 3.77, 36.27], [0.79, 5.06, 35.81], [4.39, 3.78, 34.73], [3.23, 5.06, 33.73], [0.87, 3.75, 33.23], [2.05, 4.95, 32.23], [3.2, 3.8, 31.14], [0.8, 5.11, 30.73], [4.6, 3.98, 29.42], [3.59, 5.35, 28.18], [4.68, 7.64, 41.15], [4.38, 6.35, 39.79], [3.14, 7.64, 38.99], [0.88, 6.35, 38.39], [2.01, 7.64, 37.27], [3.15, 6.35, 36.27], [0.79, 7.64, 35.81], [4.39, 6.35, 34.73], [3.24, 7.65, 33.68], [0.93, 6.37, 33.16], [2.03, 7.75, 32.16], [3.12, 6.33, 31.21], [0.83, 7.67, 30.42], [4.25, 6.35, 29.78], [3.36, 7.74, 28.75], [4.68, 10.22, 41.15], [4.38, 8.93, 39.79], [3.14, 10.22, 38.99], [0.88, 8.93, 38.39], [2.01, 10.22, 37.27], [3.15, 8.93, 36.27], [0.79, 10.22, 35.81], [4.39, 8.93, 34.73], [3.24, 10.21, 33.72], [0.87, 8.92, 33.21], [2.05, 10.11, 32.2], [3.21, 8.96, 31.07], [0.83, 10.28, 30.65], [4.53, 9.14, 29.42], [3.43, 0.14, 28.27]], "relaxed_positions_A": [[4.17, 10.28, 6.85], [0.15, 1.8, 7.26], [1.29, 3.39, 7.03], [3.35, 2.4, 8.41], [3.88, 7.61, 8.19], [4.54, 9.39, 8.39], [2.14, 4.16, 8.47], [1.37, 5.85, 8.47], [1.13, 0.64, 8.59], [3.34, 10.02, 9.68], [3.77, 4.89, 9.39], [0.02, 6.63, 9.66], [2.4, 1.44, 9.81], [1.37, 3.18, 9.89], [1.0, 8.35, 9.75], [3.75, 2.05, 11.09], [3.34, 7.14, 11.03], [4.66, 3.93, 11.17], [2.32, 8.99, 11.17], [0.97, 5.75, 11.22], [1.41, 0.57, 11.3], [3.24, 4.54, 12.45], [3.81, 9.69, 12.46], [0.0, 1.16, 12.55], [2.35, 6.31, 12.55], [1.4, 8.03, 12.73], [0.95, 2.88, 12.73], [3.3, 1.85, 13.76], [3.76, 7.01, 13.76], [0.0, 8.73, 13.95], [2.35, 3.57, 13.95], [1.46, 5.35, 14.05], [0.9, 0.2, 14.05], [3.76, 4.16, 15.23], [3.3, 9.31, 15.23], [0.0, 6.02, 15.34], [2.35, 0.86, 15.34], [0.95, 7.88, 15.45], [1.4, 2.72, 15.45], [3.25, 6.68, 16.64], [3.81, 1.53, 16.64], [0.0, 3.3, 16.73], [2.35, 8.46, 16.73], [1.4, 10.18, 16.92], [0.95, 5.02, 16.92], [3.3, 4.0, 17.95], [3.76, 9.16, 17.95], [0.0, 0.57, 18.14], [2.35, 5.72, 18.14], [1.46, 7.5, 18.23], [0.9, 2.34, 18.23], [3.76, 6.3, 19.41], [3.3, 1.15, 19.41], [0.0, 8.16, 19.53], [2.35, 3.01, 19.53], [0.95, 10.03, 19.64], [1.4, 4.87, 19.64], [3.25, 8.83, 20.82], [3.81, 3.67, 20.82], [0.0, 5.45, 20.92], [2.35, 0.3, 20.92], [1.4, 2.01, 21.11], [0.95, 7.17, 21.11], [3.3, 6.15, 22.14], [3.76, 0.99, 22.14], [4.69, 2.73, 22.33], [2.35, 7.87, 22.31], [1.46, 9.64, 22.42], [0.9, 4.5, 22.41], [3.76, 8.44, 23.58], [3.31, 3.29, 23.58], [4.7, 0.02, 23.73], [2.39, 5.15, 23.72], [0.96, 1.85, 23.82], [1.38, 7.0, 23.82], [3.29, 0.66, 25.1], [3.62, 5.95, 25.3], [0.04, 7.67, 25.1], [2.37, 2.32, 25.12], [1.36, 4.18, 25.19], [0.97, 9.34, 25.31], [3.32, 8.46, 26.25], [3.64, 3.29, 26.22], [0.09, 4.72, 26.44], [2.25, 10.05, 26.71], [1.46, 1.5, 26.62], [0.87, 6.65, 26.61], [1.08, 4.13, 28.0], [2.68, 6.86, 27.19], [1.08, 9.22, 28.0], [4.71, 2.52, 41.14], [4.41, 1.23, 39.78], [3.17, 2.52, 38.97], [0.91, 1.23, 38.38], [2.04, 2.52, 37.26], [3.18, 1.23, 36.25], [0.82, 2.52, 35.8], [4.42, 1.23, 34.72], [3.27, 2.53, 33.69], [0.96, 1.23, 33.16], [2.06, 2.62, 32.13], [3.16, 1.21, 31.16], [0.83, 2.57, 30.52], [4.3, 1.21, 29.72], [3.46, 2.66, 28.78], [4.71, 5.1, 41.14], [4.41, 3.81, 39.78], [3.17, 5.1, 38.97], [0.91, 3.81, 38.38], [2.04, 5.1, 37.26], [3.18, 3.81, 36.25], [0.82, 5.1, 35.8], [4.42, 3.81, 34.72], [3.28, 5.09, 33.72], [0.9, 3.79, 33.24], [2.08, 4.99, 32.21], [3.25, 3.83, 31.14], [0.84, 5.15, 30.74], [4.6, 4.0, 29.46], [3.6, 5.37, 28.16], [4.71, 7.68, 41.14], [4.41, 6.39, 39.78], [3.17, 7.68, 38.97], [0.91, 6.38, 38.38], [2.04, 7.67, 37.26], [3.18, 6.38, 36.25], [0.82, 7.67, 35.8], [4.42, 6.39, 34.72], [3.27, 7.69, 33.68], [0.97, 6.4, 33.17], [2.06, 7.79, 32.13], [3.16, 6.37, 31.2], [0.85, 7.72, 30.49], [4.31, 6.36, 29.76], [3.36, 7.77, 28.8], [4.71, 10.25, 41.14], [4.41, 8.96, 39.78], [3.17, 10.25, 38.97], [0.91, 8.96, 38.38], [2.04, 10.25, 37.26], [3.18, 8.96, 36.25], [0.82, 10.25, 35.8], [4.42, 8.96, 34.72], [3.28, 10.25, 33.71], [0.9, 8.96, 33.23], [2.08, 10.15, 32.19], [3.25, 8.99, 31.12], [0.85, 10.3, 30.66], [4.55, 9.17, 29.43], [3.4, 0.13, 28.26]], "largest_force_eV_per_A": 0.059}, "notes_on_the_results": {"warnings": ["MgTa₂O₆'s bare levels, and so the dipole, are those of its partly filled plane, and may be far from a real surface's. So may the line-up, where the crystals hardly bond.", "The joined cell has rearranged, moving an atom of O in MgTa₂O₆ by 2.8 Å, and another search could end elsewhere.", "The crystals have begun to react or mix, and the values include that. These atoms have lost at least half of their shortest bonds to their own crystal, and are bonded to the other: 2 O of MgTa₂O₆ (from Mg to Mo)."]}, "run_times": ["structure search with the learned potential PET-MAD and D3 (150 atoms): 621 s on 16 vCPUs (AMD EPYC).", "r²SCAN+rVV10 potentials and edges of a bulk crystal in our DFT code (18 atoms): 7 s on 16 vCPUs (AMD EPYC).", "HSE06 band edges of a bulk crystal in our DFT code (18 atoms): 15 s on 16 vCPUs (Intel Xeon).", "r²SCAN+rVV10 relaxation of a slab in our DFT code, 3 runs (60 to 150 atoms): 155 to 564 s each on 16 vCPUs (AMD EPYC).", "r²SCAN+rVV10 single point of a slab in our DFT code, 3 runs (60 to 150 atoms): 66 to 369 s each on 16 vCPUs (AMD EPYC, Intel Xeon)."]}